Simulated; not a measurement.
{"material": "amorphous Al₆₂Mg₁₇La₁₅Si₆ oxide", "family": "silicate, aluminate and oxynitride glasses", "design": {"Al": 62, "Mg": 17, "Sr": 0, "La": 15, "Y": 0, "Sc": 0, "Ta": 0, "Ti": 0, "nitrogen": 0}, "nominal_atomic_percent": {"Al": 25.36, "Mg": 6.95, "La": 6.13, "Si": 2.45, "O": 59.1}, "method": "One small cell of this glass, which a learned potential quenched from the melt. r²SCAN in the DFT code relaxed the atoms without spin, in a cell whose volume the potential had set, and HSE06 was run on the result. A gap lies between a cell's highest filled and lowest empty levels at Γ, so tail and defect states count. The formation energy is from the elements' crystals and O₂ and N₂ molecules, with no correction. The quench is many orders of magnitude faster than any real melt's, and the glass has no hydrogen or pores, so a deposited film may be denser or lighter. This composition may crystallise or unmix when it is really melted.", "check_against_measurements": "None of these values has been checked against measurements.", "atoms_in_the_cell": {"Al": 21, "La": 5, "Mg": 6, "O": 49, "Si": 2}, "shows_crystalline_order": false, "formation_energy_ev_per_atom": -3.168, "r2scan_gap_ev": 4.26, "hse06_gap_ev": 5.343, "relaxation": {"converged": true, "steps": 6, "energy_change_ev": -0.096, "largest_force_left_ev_per_angstrom": 0.04}, "structure_from_the_learned_potential": {"cubic_cell_side_angstrom": 10.185, "positions_angstrom": {"Al": [[6.878, 5.43, 0.804], [2.543, 9.524, 4.503], [7.798, 0.757, 1.507], [7.586, 7.829, 2.809], [2.961, 4.476, 3.159], [3.359, 0.987, 8.295], [1.134, 9.468, 7.421], [8.99, 0.806, 6.884], [5.71, 2.38, 9.518], [7.221, 1.576, 4.493], [4.997, 7.458, 5.011], [8.04, 9.195, 8.703], [0.469, 7.296, 3.733], [5.645, 2.913, 2.148], [8.749, 3.258, 10.025], [0.605, 2.635, 7.743], [9.693, 5.742, 1.252], [4.019, 6.884, 0.92], [4.021, 0.1, 0.78], [5.805, 9.992, 6.514], [3.125, 1.798, 2.663]], "La": [[0.497, 0.15, 0.284], [4.216, 2.76, 5.807], [2.511, 3.908, 10.154], [7.656, 5.028, 4.266], [5.826, 6.354, 7.91]], "Mg": [[8.915, 5.974, 8.23], [9.605, 9.894, 3.756], [0.014, 2.923, 2.708], [2.315, 6.996, 6.397], [7.345, 3.482, 7.121], [5.365, 9.737, 3.234]], "O": [[7.666, 5.379, 6.699], [5.608, 3.223, 7.98], [8.291, 9.926, 0.085], [7.078, 1.94, 2.777], [0.681, 1.076, 6.854], [9.499, 1.04, 2.219], [0.218, 5.829, 9.76], [4.768, 1.054, 2.119], [6.33, 7.09, 3.856], [0.823, 6.305, 5.226], [1.201, 7.501, 7.975], [4.324, 0.692, 6.892], [4.766, 3.234, 0.569], [6.519, 4.473, 2.226], [4.684, 0.874, 9.505], [9.295, 4.018, 1.384], [1.162, 8.919, 3.578], [7.255, 0.128, 7.496], [1.977, 3.236, 2.272], [2.318, 4.235, 4.801], [8.996, 7.914, 3.831], [0.269, 2.745, 9.557], [8.86, 2.434, 7.649], [2.572, 2.585, 8.144], [4.278, 3.224, 3.34], [2.194, 9.984, 8.751], [2.779, 1.056, 4.201], [5.688, 8.263, 6.448], [0.671, 4.242, 6.909], [0.595, 6.073, 2.527], [2.072, 8.92, 6.063], [7.803, 4.739, 9.55], [7.317, 2.149, 0.179], [2.501, 0.928, 1.189], [5.939, 0.482, 4.896], [8.685, 0.815, 5.112], [4.221, 8.614, 1.109], [5.5, 6.269, 0.139], [9.586, 9.508, 7.881], [4.13, 6.228, 5.962], [0.918, 8.151, 0.426], [2.833, 6.405, 9.764], [7.163, 9.471, 2.427], [7.701, 7.506, 8.597], [3.462, 5.732, 2.119], [4.027, 8.631, 4.151], [8.083, 6.574, 1.58], [6.715, 3.089, 5.264], [9.846, 3.972, 4.398]], "Si": [[1.336, 7.064, 9.529], [0.818, 4.641, 5.338]]}}, "structure_relaxed_by_dft": {"cubic_cell_side_angstrom": 10.185, "positions_angstrom": {"Al": [[6.847, 5.426, 0.801], [2.523, 9.522, 4.492], [7.807, 0.765, 1.521], [7.564, 7.828, 2.797], [2.983, 4.452, 3.146], [3.37, 0.963, 8.318], [1.139, 9.489, 7.417], [9.004, 0.834, 6.897], [5.723, 2.368, 9.51], [7.233, 1.618, 4.505], [4.979, 7.487, 5.02], [8.037, 9.226, 8.718], [0.456, 7.289, 3.704], [5.662, 2.917, 2.144], [8.757, 3.259, 10.014], [0.622, 2.631, 7.733], [9.665, 5.732, 1.251], [3.99, 6.863, 0.897], [4.032, 0.077, 0.772], [5.82, 10.011, 6.527], [3.143, 1.78, 2.64]], "La": [[0.508, 0.116, 0.3], [4.215, 2.683, 5.786], [2.483, 3.875, 10.176], [7.683, 5.08, 4.281], [5.817, 6.38, 7.9]], "Mg": [[8.892, 6.021, 8.251], [9.55, 9.871, 3.761], [0.01, 2.905, 2.721], [2.288, 7.001, 6.395], [7.353, 3.507, 7.132], [5.379, 9.766, 3.274]], "O": [[7.661, 5.405, 6.711], [5.624, 3.191, 7.962], [8.291, 9.923, 0.111], [7.094, 1.952, 2.788], [0.69, 1.085, 6.834], [9.511, 1.031, 2.23], [0.186, 5.823, 9.753], [4.787, 1.026, 2.108], [6.306, 7.11, 3.859], [0.824, 6.293, 5.201], [1.159, 7.486, 7.97], [4.302, 0.667, 6.894], [4.779, 3.226, 0.56], [6.513, 4.481, 2.237], [4.711, 0.849, 9.503], [9.305, 4.0, 1.381], [1.135, 8.922, 3.573], [7.255, 0.168, 7.514], [1.982, 3.218, 2.278], [2.35, 4.244, 4.788], [8.978, 7.876, 3.82], [0.282, 2.725, 9.55], [8.882, 2.469, 7.64], [2.597, 2.566, 8.154], [4.293, 3.195, 3.334], [2.204, 9.961, 8.749], [2.787, 1.048, 4.187], [5.694, 8.291, 6.439], [0.746, 4.238, 6.896], [0.577, 6.063, 2.511], [2.061, 8.919, 6.058], [7.789, 4.739, 9.547], [7.33, 2.15, 0.184], [2.528, 0.961, 1.143], [5.906, 0.573, 4.926], [8.673, 0.816, 5.126], [4.193, 8.586, 1.093], [5.477, 6.26, 0.124], [9.599, 9.564, 7.929], [4.128, 6.268, 5.989], [0.935, 8.116, 0.435], [2.806, 6.362, 9.736], [7.177, 9.493, 2.478], [7.69, 7.541, 8.604], [3.458, 5.701, 2.095], [4.02, 8.655, 4.147], [8.06, 6.558, 1.58], [6.741, 3.138, 5.268], [9.867, 3.948, 4.414]], "Si": [[1.315, 7.045, 9.52], [0.846, 4.631, 5.324]]}}, "run_times": ["a learned potential's quench at 7 K/ps in LAMMPS, 4 melts to a run, 4 runs (399 to 401 atoms): 4,448 to 5,209 s each on 4 vCPUs (AMD EPYC).", "a learned potential's quench of 6 small cells in LAMMPS (83 atoms): 197 s on 4 vCPUs (AMD EPYC).", "r²SCAN relaxation, 6 runs (81 to 83 atoms): 19 to 44 s each on 16 vCPUs (AMD EPYC, Intel Xeon).", "r²SCAN single point, 6 runs (81 to 83 atoms): 6 to 12 s each on 16 vCPUs (AMD EPYC, Intel Xeon).", "HSE06 single point, 6 runs (81 to 83 atoms): 13 to 32 s each on 16 vCPUs (AMD EPYC, Intel Xeon)."]}